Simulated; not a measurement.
{"formula": "K4EuSi3O9", "space_group": "Ama2", "property": "Bader charges", "method": {"name": "r²SCAN, with Bader's analysis of the density", "program": "our DFT code", "known_error": "In our tests on over 100 crystals, our DFT code's and VASP's mean charges of an element differed by 0.01 e in the median, and by about 0.3 e at most, in perchlorates, where our DFT code's match a calculation with all the electrons."}, "notes": ["Sites are numbered by element in the order of the structure's list, and are given only where an element's atoms differ by 0.05 e or more.", "A Bader charge is not an oxidation state: in a salt it's usually smaller, and in an alloy it also counts how the atoms share the space.", "Our own script averages the atoms' charges, and gives any maximum of the density on a bond between two like atoms of a non-metal or metalloid to those atoms.", "The remaining notes are on the crystal's structure and ground state.", "r²SCAN can make the volume of a compound of divalent Eu 5% too small.", "r²SCAN puts europium's filled 4f states too high, so the real gap may be much wider than r²SCAN's.", "r²SCAN can choose the wrong magnetic order, or give one to a crystal that really has none."], "caution": "The crystal's structure or ground state is in some doubt; see the notes after the results.", "values": {"mean_charges_e": {"K": 0.85, "Eu": 1.63, "Si": 3.3, "O": -1.66}, "charges_of_unlike_sites_e": {"O1": -1.71, "O2": -1.64, "O3": -1.63, "O4": -1.64, "O5": -1.63, "O6": -1.71}, "mean_basin_volumes_Å3": {"K": 19.1, "Eu": 18.7, "Si": 2.9, "O": 17.3}}, "structure": {"cell": {"a": 10.996, "b": 7.935, "c": 11.912}, "sites": [["K", "4a", 0, 0, 0], ["K", "4a", 0, 0, 0.4423], ["K", "4b", 0.25, 0.0535, 0.6552], ["K", "4b", 0.25, 0.2236, 0.947], ["Eu", "4b", 0.25, 0.4902, 0.7083], ["Si", "4b", 0.25, 0.2752, 0.4079], ["Si", "8c", 0.0316, 0.3055, 0.2294], ["O", "4a", 0, 0, 0.6839], ["O", "4b", 0.25, 0.0733, 0.4187], ["O", "4b", 0.25, 0.3774, 0.5233], ["O", "8c", 0.0899, 0.2817, 0.7759], ["O", "8c", 0.1039, 0.2144, 0.1301], ["O", "8c", 0.1286, 0.3385, 0.3357]], "relaxed_in": "r²SCAN", "starting_structure": "a guess, made by putting other elements into another crystal's structure, and relaxing or resizing it with learned potentials"}, "ground_state": {"method": "r²SCAN", "program": "our DFT code", "energy_above_hull_meV_per_atom": 0, "magnetic_order": "ferromagnetic", "kind_of_order_is_decided_in_this_method": false}, "notes_on_the_results": {"notes": ["The remaining notes are on the crystal's structure and ground state.", "The magnetic order is undecided, since the lowest states are too close to rank with confidence."]}, "run_times": {"this_property": ["Our DFT code, r²SCAN single point with Bader charges (34 atoms, 96 k-points, spin-polarised): 97 s on 16 vCPUs (Intel Xeon)."]}}